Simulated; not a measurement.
{"formula": "MgNi6In8", "space_group": "R-3", "property": "Bader charges", "method": {"name": "r²SCAN, with Bader's analysis of the density", "program": "our DFT code", "known_error": "In our tests on over 100 crystals, our DFT code's and VASP's mean charges of an element differed by 0.01 e in the median, and by about 0.3 e at most, in perchlorates, where our DFT code's match a calculation with all the electrons."}, "notes": ["Sites are numbered by element in the order of the structure's list, and are given only where an element's atoms differ by 0.05 e or more.", "A Bader charge is not an oxidation state: in a salt it's usually smaller, and in an alloy it also counts how the atoms share the space.", "Our own script averages the atoms' charges, and gives any maximum of the density on a bond between two like atoms of a non-metal or metalloid to those atoms.", "Electrons between the atoms, as in an electride, count as an atom's unless the density has a maximum there."], "values": {"mean_charges_e": {"Mg": 1.57, "Ni": -0.59, "In": 0.24}, "charges_of_unlike_sites_e": {"In1": 0.35, "In2": 0.21}, "mean_basin_volumes_Å3": {"Mg": 6.0, "Ni": 15.7, "In": 20.2}}, "structure": {"cell": {"a": 7.575, "c": 15.787}, "sites": [["Mg", "3a", 0, 0, 0], ["Ni", "18f", -0.0028, 0.3307, 0.6195], ["In", "6c", 0, 0, 0.3319], ["In", "18f", 0.0045, 0.3247, 0.1171]], "relaxed_in": "r²SCAN", "starting_structure": "a guess, made by putting other elements into a known structure and scaling its cell"}, "ground_state": {"method": "r²SCAN", "program": "our DFT code", "energy_above_hull_meV_per_atom": 0, "magnetic_order": "none"}, "run_times": {"this_property": ["Our DFT code, r²SCAN single point with Bader charges (15 atoms, 400 k-points): 39 s on 16 vCPUs (Intel Xeon)."]}}